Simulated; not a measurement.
{"capacitor": "A film of wurtzite AlN (0001), 8 cation planes thick, at the polar bulk's lattice, between O-ended IrO₂(101) electrodes, polarised upwards, with one N vacancy in the outermost layer at the top face", "model": "It's a periodic stack at 0 K, which starts as one domain with abrupt, coherent interfaces, though the search may move their outermost anions. One slab of the electrode joins the film's top to the next image's bottom, which shorts the capacitor. The cell's area is 50.0 Å², each plane has 6 of the film's cations, and the electrodes are strained onto it. Unless a change is named, the film starts stoichiometric, in whole bilayers. Polarisation is counted from the flat, layered form's, so it points to the metal-polar face.", "method": "Plane-wave PAW DFT in VASP 6.6.1 at 520 eV, with 3 irreducible k-points, Gaussian smearing of 0.15 eV and no spin. For each face the learned potential PET-MAD proposed structures, from a basin-hopping search of the registry and the outermost atoms' places, at one orientation of the electrode. Where it found several low ones, they were ranked by three DFT steps each, in a film of 6 cation planes whose middle was held as in the bulk. The whole stack's atoms and its third cell vector were then relaxed in r²SCAN+rVV10, with PET-MAD proposing the steps. Every other method is a single point on that structure. In that relaxed stack PET-MAD tried 6 anions to take. After three DFT steps its best starts had 0.00 eV, 0.37 eV, 0.01 eV (from the unrelaxed site) and 0.00 eV over the one that was relaxed in r²SCAN+rVV10, as a neutral cell. We tried no start in which one of the electrode's own O refills the site. That could be far lower, so the vacancy may be only metastable. The defect repeats every 50 Å² (2.0×10¹⁴ cm⁻²), with its nearest image 5.4 Å away. A defect can trade electrons with the electrodes, and a charged one is then a sheet of charge, which can cost more than a dilute one would. The N goes to N₂ at 0 K, with no zero-point energy or correction of the molecule's binding. Where atoms took each other's sites, the defect is given where it ended. The emptied site is carried with the cation planes beside it. The bands' shifts are those of the electrostatic potential at the cations. A barrier is the distance from the Fermi level to the film's band edge, extrapolated to its outermost cations along the straight line of the electrostatic potential at its middle's atoms, whose slope is the field. In a polar (001) fluorite that line is fitted with a tail from each face, which falls to 31% a plane, so its field is the one that the middle would have without the faces' distortions. r²SCAN+rVV10's edges are those of a crystal that repeats the film's middle, on a Γ-centred mesh and without spin–orbit coupling. A layer's offset is null where it lacks a fifth or more of the bulk's anions.", "known_errors": "These energies have no measured values to be checked against. Faces of nearly the same energy can have very different barriers, and the search can miss a lower one. Between HfO₂, Hf₀.₅Zr₀.₅O₂ and ZrO₂ on one electrode, beyond the usual shift between those films, 30% of the barriers differed by over 0.25 eV (14% of their mean), and the worst by 2.5 eV, which can reverse the change on switching. So such a difference may come from the face that was found, and not from the film or electrode.", "numerical_checks": "The relaxation took 5 DFT points, and left a largest force of 0.009 eV/Å. A single point with spin ended with moments of up to 0.61 µB, on Ir, and an energy 0.112 eV a cell lower.", "doubts": ["Some of these results are doubtful; see the notes after them."], "the_film's_bulk": {"lattice": "stress-free", "atoms_in_its_cell": 4, "that_cell's_r²SCAN+rVV10_edges_A": [3.101, 3.101, 4.968], "angles_deg": [90.0, 90.0, 120.0], "gaps_eV": {"r²SCAN+rVV10": 4.93, "PBEsol": 4.22, "LDA": 4.32, "RPBE": 4.34, "TASK": 6.01, "HSE06": 5.67}, "the_polar_phase's_r²SCAN+rVV10_polarisation_across_the_film_uC_per_cm2": 135.2, "its_PBEsol_optical_permittivity": 4.7}, "the_electrodes": {"crystal": "rutile IrO₂", "face": "O-ended IrO₂(101)", "r²SCAN+rVV10_bulk_a_b_c_A": [4.493, 4.493, 3.176], "principal_strains_to_fit_the_film_percent": [3.5, -2.4], "atomic_planes": 12, "atoms_in_its_first_plane": {"O": 4}}, "energy_to_make_it_eV": {"r²SCAN+rVV10": 3.84, "PBEsol": 3.19, "LDA": 3.65, "RPBE": 2.64, "the_methods_agree_in_sign": "yes", "PBEsol_on_a_finer_k-mesh": 3.19, "r²SCAN+rVV10_with_spin": 3.77}, "without_the_defect": {"outcome": "It stays polar, with 99% of the bulk's polarisation across its middle.", "r²SCAN+rVV10_barriers_at_the_bottom_and_top_eV": {"for_electrons": [3.45, 3.04], "for_holes": [1.46, 1.87]}, "r²SCAN+rVV10_upward_field_MV_per_cm": -2.4}, "r²SCAN+rVV10_surroundings": {"the_emptied_site": {"height_above_the_bottom_cation_plane_A": 17.0, "its_nearest_atoms_before_A": "Al 1.90; Al 1.91; Al 1.93; Al 2.01; O 2.83; Ir 2.99", "and_after_A": "Al 1.80; Al 1.82; Al 2.07; Al 2.14; O 2.49; Ir 2.77; O 2.87"}, "electrons_that_the_electrode's_own_atoms_gain_at_the_bottom_and_top_by_Bader": [0.0, 0.72], "cation_planes_from_the_bottom": {"height_A": [0.0, 2.51, 4.99, 7.47, 9.95, 12.43, 14.92, 17.45], "cations'_offset_above_their_layer's_anions_A": [0.99, 0.58, 0.58, 0.58, 0.58, 0.58, 0.59, 0.63], "that_offset_in_the_bulk_A": [0.59, 0.59, 0.59, 0.59, 0.59, 0.59, 0.59, 0.59], "states_at_the_Fermi_level_per_eV_and_cation": [0.008, 0.00053, 6.8e-05, 2.2e-05, 7.7e-05, 0.00075, 0.0064, 0.017], "cations'_mean_Bader_charge_e": [2.42, 2.4, 2.4, 2.4, 2.4, 2.4, 2.27, 2.23], "that_offset_without_the_defect_A": [0.99, 0.58, 0.58, 0.58, 0.58, 0.58, 0.58, 0.58], "the_defect's_shift_of_the_bands_against_the_Fermi_level_eV": [0.01, 0.03, 0.04, 0.05, 0.05, 0.06, 0.05, -0.09]}}, "r²SCAN+rVV10_structure": {"formula": "N47Al48O32Ir16", "cell_A": [[0.0, 5.371, 0.0], [-9.302, 0.0, 0.0], [-1.734, 2.221, 30.236]], "only_these_atoms_are_printed": "those within 4.5 Å of the defect", "the_emptied_site_x_y_z_A": [-6.33, 0.08, 17.0], "atoms_x_y_z_A": "N -4.68 0.89 14.29; N -6.28 3.59 14.33; N -7.76 0.93 14.38; N -0.03 3.59 14.38; Al -4.70 2.69 14.82; Al -3.14 5.36 14.90; Al -6.22 0.01 14.93; Al -0.02 0.03 14.93; Al -7.80 2.70 15.03; N -4.75 2.67 16.65; N -0.03 0.08 16.79; N -3.19 5.35 16.80; N -7.81 2.79 17.05; Al -4.74 0.91 17.31; Al -6.15 3.69 17.33; Al -3.22 3.53 17.40; Al -0.19 3.69 17.40; Al -8.06 1.01 17.85; O -5.49 4.12 18.93; O -4.77 1.40 19.02; O -0.67 4.11 19.09; O -0.02 1.46 19.11; Ir -6.35 0.45 19.74; Ir -3.87 3.09 19.74; Ir -8.52 3.11 19.98; O -7.72 4.77 20.66; O -7.03 2.06 20.68"}, "notes_on_the_results": {"doubts": ["In this stack, the bottom electrode's plane 1, counted from the film, rearranged, with atoms 1.5 Å (rms) from its crystal's sites.", "In the capacitor that it's compared with, the bottom electrode's plane 1, counted from the film, rearranged, with atoms 1.5 Å (rms) from its crystal's sites.", "In the capacitor that it's compared with, the bottom face reacted in the search and isn't abrupt, as the electrode took 2 of the film's N in each cell, against 6 of its cations in a plane.", "At one face or both, the electrode's atoms moved by a median of up to 0.4 Å against the film, so the energy includes its sliding or rearranging."]}, "run_times": ["r²SCAN+rVV10 relaxation of the film's bulk crystal in VASP (4 atoms): 126 s on 32 vCPUs (AMD EPYC).", "r²SCAN+rVV10, PBEsol, LDA, RPBE, TASK band edges of the film's bulk crystal in VASP (4 atoms): 22 s on 32 vCPUs (AMD EPYC).", "HSE06 band edges of the film's bulk crystal in VASP (4 atoms): 49 s on 32 vCPUs (AMD EPYC).", "r²SCAN+rVV10 Berry phases and PBEsol optical permittivity of the film's bulk crystal in VASP (4 atoms): 206 s on 32 vCPUs (Intel Xeon).", "r²SCAN+rVV10 relaxation of an electrode's bulk crystal in VASP (6 atoms): 997 s on 16 vCPUs (AMD EPYC).", "r²SCAN+rVV10 relaxation and single points of a molecule in VASP (2 atoms): 178 s on 16 vCPUs (AMD EPYC).", "search for an interface's structure with the learned potential PET-MAD, 2 runs (96 atoms): 482 to 642 s each on 32 vCPUs (AMD EPYC).", "first relaxation of a capacitor with the learned potential PET-MAD, 5 runs (120 to 144 atoms): 15 to 35 s each on 8 vCPUs (AMD EPYC, Intel Xeon).", "r²SCAN+rVV10 relaxation of a capacitor in VASP, with steps from PET-MAD, 10 runs (120 to 144 atoms): 636 to 1,795 s each on 32 vCPUs (AMD EPYC, Intel Xeon).", "search for a defect's site with the learned potential PET-MAD, 2 runs (144 atoms): 71 to 88 s each on 32 vCPUs (AMD EPYC).", "r²SCAN+rVV10 single point of a capacitor in VASP, with Bader charges by critic2, 2 runs (143 to 144 atoms): 476 to 617 s each on 32 vCPUs (AMD EPYC, Intel Xeon).", "PBEsol, LDA, RPBE single points of a capacitor in VASP, 2 runs (143 to 144 atoms): 441 to 497 s each on 32 vCPUs (AMD EPYC).", "PBEsol single point of a capacitor in VASP, 2 runs (143 to 144 atoms): 639 to 760 s each on 32 vCPUs (AMD EPYC).", "r²SCAN+rVV10 single point of a capacitor with spin in VASP, 2 runs (143 to 144 atoms): 1,209 to 1,400 s each on 32 vCPUs (AMD EPYC, Intel Xeon).", "TASK single point of a capacitor in VASP (144 atoms): 479 s on 32 vCPUs (AMD EPYC).", "r²SCAN+rVV10 band edges and Berry phase of a crystal that repeats the film's middle in VASP (4 atoms): 40 s on 32 vCPUs (AMD EPYC)."]}